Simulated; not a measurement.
{"formula": "Rb2PdPoO6", "space_group": "P-3m1", "property": "Bader charges", "method": {"name": "r²SCAN, with Bader's analysis of the density", "program": "our DFT code", "known_error": "In our tests on over 100 crystals, our DFT code's and VASP's mean charges of an element differed by 0.01 e in the median, and by about 0.3 e at most, in perchlorates, where our DFT code's match a calculation with all the electrons."}, "notes": ["A Bader charge is not an oxidation state: in a salt it's usually smaller, and in an alloy it also counts how the atoms share the space.", "Our own script averages the atoms' charges, and gives any maximum of the density on a bond between two like atoms of a non-metal or metalloid to those atoms.", "The values leave out spin–orbit coupling.", "The remaining notes are on the crystal's structure and ground state.", "Nearly all the compounds of Po from which the hull is built are copies of like elements' compounds, so a missing competing phase is likelier than usual.", "In our tests on compounds of Rh, Ir, Pd, Pt or Au with oxygen or a halogen, the gap in r²SCAN was typically 30 to 50% narrower than HSE06's, which may itself be too wide."], "structure": {"cell": {"a": 6.184, "c": 5.535}, "sites": [["Rb", "2d", "1/3", "2/3", 0.1543], ["Pd", "1a", 0, 0, 0], ["Po", "1b", 0, 0, 0.5], ["O", "6i", 0.1411, 0.8589, 0.7586]], "relaxed_in": "r²SCAN", "starting_structure": "a guess, made by putting other elements into another crystal's structure, with its cell estimated from like compounds, by learned potentials and a fit to DFT's volumes"}, "values": {"mean_charges_e": {"Rb": 0.89, "Pd": 1.4, "Po": 2.79, "O": -1.0}, "mean_basin_volumes_Å3": {"Rb": 26.7, "Pd": 11.3, "Po": 13.7, "O": 17.0}}, "ground_state": {"method": "r²SCAN", "program": "our DFT code", "energy_above_hull_meV_per_atom": 32, "magnetic_order": "none"}, "run_times": {"this_property": ["Our DFT code, r²SCAN single point with Bader charges (10 atoms, 243 k-points): 8 s on 4 vCPUs (AMD EPYC)."]}}